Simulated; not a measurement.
{"property": "energy of slip along a plane", "host": "AlAs", "host_structure": "zinc-blende", "slip": "slip by 1/2[1 -1 0] on (1 1 1), in the shuffle set", "condition": "−3% of normal strain", "series": ["The slip by 1/2[1 -1 0] on (1 1 1), in the shuffle set in zinc-blende AlAs, by normal strain"], "definition": "It's the generalised stacking-fault energy: the excess over the perfect crystal, for each unit of area, as the crystal above a plane slips on that below. Its highest value is the unstable fault energy, and isn't a dislocation's Peierls barrier. On the straight path the atoms and the cell relax only along the normal. Its second half mirrors its first. On the free path they also relax sideways, at right angles to the vector. No atom relaxes along the vector, and the plane keeps its smallest cell, so a lower route may exist. The strain lies along the normal, with the plane's lattice held. Every functional's energy is at r²SCAN's constant normal stress, and counts the work done against that, which is most of the strain's effect, so their agreement on it says little.", "method": "r²SCAN, with plane waves and PAW, in a leaning periodic cell of 14 atoms with no vacuum, and one slip plane in its 22 Å. The learned potential PET-MAD mapped 165 shifts, up to 1.4 Å to either side of the straight path, in the unstrained neutral crystal. Its lowest route gave the free path's starts. The plane waves faded out smoothly about a cutoff of 390 eV, with Gaussian smearing of 0.05 eV, and energies are taken to zero width. It was relaxed on 7×7×1 k-points, and its energy is on 12×12×1. The DFT code's search for lower electronic states ran on each final structure, and included magnetic ones. HSE06, PBEsol and LDA repeated the highest points as single points on r²SCAN's structures, at 300, 300 and 300 eV. The structures were scaled by 0.999 for PBEsol and 0.991 for LDA, which brings the pure host to that functional's own volume. HSE06 took the coarser mesh, and its energies add r²SCAN's change from that to the finer one. There is no spin–orbit coupling, and no vibration or temperature. Neighbours are listed out to 3.00 Å, or to 1.22 times the nearest one's distance if that is more.", "known_errors": "The energy of slip hasn't been checked against measurements. Cells half as long again moved six curves' tops by 0.3% on average. A search on a wider grid, with about four times the points, found no lower unbroken path for any of 20 curves drawn at random. The effect of strain or of carriers hasn't been checked against measurements.", "geometry_r2SCAN": {"vector_in_the_printed_cells_ang": [2.008, -3.478, 0.0], "its_length_ang": 4.016, "gap_between_the_atomic_planes_ang": 2.417}, "straight_path": {"highest_energy_mJ_per_m2": {"r2SCAN": 1255, "HSE06": 1226, "PBEsol": 1005, "LDA": 1044}, "agreement": "The methods agree on the sign. They span 250, or 22% of their mean size.", "its_share_of_the_vector": 0.5, "steepest_slope_r2SCAN_GPa": 10.54, "curve_r2SCAN": {"share_of_the_vector": [0.071, 0.143, 0.214, 0.286, 0.357, 0.429, 0.5], "energy_mJ_per_m2": [37.8, 152, 344, 606, 904, 1155, 1255], "restoring_stress_GPa": [2.65, 5.34, 7.99, 10.08, 10.21, 6.62, 0.0], "expansion_along_the_normal_ang": [0.0, -0.01, -0.02, -0.02, -0.02, -0.02, -0.02], "gap_on_the_mesh_eV": [1.8, 1.69, 1.53, 1.34, 1.16, 0.94, 0.8], "shortest_distance_across_the_plane_ang": ["Al–As 2.42", "Al–As 2.44", "Al–As 2.48", "Al–As 2.54", "Al–As 2.64", "Al–As 2.78", "Al–As 2.96"]}, "at_the_highest_point_r2SCAN": {"on_the_coarser_mesh_mJ_per_m2": 1269, "nearest_inequivalent_atoms": [{"element": "Al", "height_ang": -4.4, "neighbours_ang": "1 As at 2.426, 3 As at 2.440", "bader_charge_e": 2.12}, {"element": "As", "height_ang": -1.97, "neighbours_ang": "1 Al at 2.426, 3 Al at 2.481", "bader_charge_e": -2.05}, {"element": "Al", "height_ang": -1.09, "neighbours_ang": "3 As at 2.481, 2 As at 2.962", "bader_charge_e": 1.98}, {"element": "As", "height_ang": 1.09, "neighbours_ang": "3 Al at 2.474, 2 Al at 2.962", "bader_charge_e": -2.01}, {"element": "Al", "height_ang": 1.95, "neighbours_ang": "1 As at 2.413, 3 As at 2.474", "bader_charge_e": 2.09}, {"element": "As", "height_ang": 4.36, "neighbours_ang": "1 Al at 2.413, 3 Al at 2.440", "bader_charge_e": -2.12}], "cell_ang": [[4.016, 0.0, 0.0], [2.008, 3.478, 0.0], [-1.004, -0.58, 22.245]], "atoms_ang": ["As 2.008 1.159 1.215", "Al 4.016 2.318 1.979", "As 4.016 2.318 4.396", "Al 0.000 0.000 5.157", "As 0.000 0.000 7.583", "Al 2.008 1.159 8.467", "As 5.019 2.898 10.645", "Al 1.004 0.580 11.507", "As 1.004 0.580 13.921", "Al 3.012 1.739 14.681", "As 3.012 1.739 17.099", "Al 5.019 2.898 17.863", "As 5.019 2.898 20.279", "Al 1.004 0.580 21.043"]}}, "free_path": {"highest_energy_mJ_per_m2": {"r2SCAN": 1098, "HSE06": 1065, "PBEsol": 841, "LDA": 876}, "agreement": "The methods agree on the sign. They span 257, or 26% of their mean size.", "its_share_of_the_vector": 0.5, "curve_r2SCAN": {"share_of_the_vector": [0.071, 0.143, 0.214, 0.286, 0.357, 0.429, 0.5, 0.571, 0.643, 0.714, 0.786, 0.857, 0.929], "energy_mJ_per_m2": [37.7, 150, 331, 566, 819, 1020, 1098, 1020, 819, 566, 331, 150, 37.7], "restoring_stress_GPa": [2.62, 5.16, 7.41, 8.8, 8.41, 5.2, 0.0, -5.2, -8.41, -8.8, -7.41, -5.16, -2.63], "expansion_along_the_normal_ang": [0.0, -0.01, -0.03, -0.06, -0.09, -0.11, -0.12, -0.11, -0.09, -0.06, -0.03, -0.01, 0.0], "move_to_the_side_ang": [-0.01, -0.08, -0.15, -0.29, -0.42, -0.52, -0.57, -0.52, -0.42, -0.29, -0.15, -0.08, -0.01], "gap_on_the_mesh_eV": [1.8, 1.69, 1.55, 1.36, 1.17, 1.01, 0.87, 1.01, 1.17, 1.36, 1.55, 1.69, 1.8], "shortest_distance_across_the_plane_ang": ["Al–As 2.42", "Al–As 2.44", "Al–As 2.48", "Al–As 2.53", "Al–As 2.62", "Al–As 2.75", "Al–As 2.93", "Al–As 2.75", "Al–As 2.62", "Al–As 2.53", "Al–As 2.48", "Al–As 2.44", "Al–As 2.42"]}, "at_the_highest_point_r2SCAN": {"on_the_coarser_mesh_mJ_per_m2": 1112, "nearest_inequivalent_atoms": [{"element": "Al", "height_ang": -4.33, "neighbours_ang": "1 As at 2.422, 2 As at 2.439, 1 As at 2.445", "bader_charge_e": 2.12}, {"element": "As", "height_ang": -1.91, "neighbours_ang": "2 Al at 2.423, 2 Al at 2.499", "bader_charge_e": -2.06}, {"element": "Al", "height_ang": -1.05, "neighbours_ang": "1 As at 2.425, 2 As at 2.499, 2 As at 2.930", "bader_charge_e": 2.0}, {"element": "As", "height_ang": 1.05, "neighbours_ang": "1 Al at 2.447, 2 Al at 2.497, 2 Al at 2.930", "bader_charge_e": -2.03}, {"element": "Al", "height_ang": 1.93, "neighbours_ang": "1 As at 2.411, 1 As at 2.447, 2 As at 2.497", "bader_charge_e": 2.09}, {"element": "As", "height_ang": 4.34, "neighbours_ang": "1 Al at 2.411, 3 Al at 2.441", "bader_charge_e": -2.13}], "cell_ang": [[4.016, 0.0, 0.0], [2.008, 3.478, 0.0], [-1.497, -0.864, 22.147]], "atoms_ang": ["As 2.177 1.257 1.271", "Al 4.184 2.416 2.035", "As 4.205 2.427 4.451", "Al 0.192 0.111 5.216", "As 0.035 0.020 7.631", "Al 1.997 1.153 8.495", "As 4.652 2.686 10.589", "Al 0.606 0.350 11.469", "As 0.679 0.392 13.879", "Al 2.687 1.551 14.640", "As 2.684 1.550 17.057", "Al 4.692 2.709 17.822", "As 4.695 2.711 20.237", "Al 0.679 0.392 21.002"]}}, "perfect_crystal_r2SCAN": {"space_group": "F-43m (216)", "unstrained_cell_to_which_the_indices_refer": {"a_ang": 5.679, "b_ang": 5.679, "c_ang": 5.679, "alpha": 90.0, "beta": 90.0, "gamma": 90.0}, "bulk_modulus_at_fixed_shape_and_sites_GPa": 76, "unstrained_gap_eV": 1.81, "stress_xx_yy_zz_GPa_tension_positive": [-1.3, -1.3, -4.8], "atoms": [{"element": "As", "neighbours_ang": "1 Al at 2.417, 3 Al at 2.441", "bader_charge_e": -2.13}, {"element": "Al", "neighbours_ang": "1 As at 2.417, 3 As at 2.441", "bader_charge_e": 2.13}]}, "run_times": ["r²SCAN relaxation of the perfect crystal, in the DFT code (2 atoms): 7 s on 8 vCPUs (AMD EPYC).", "a search of paths of slip on the learned potential PET-MAD (8 atoms): 29 s on 16 vCPUs (AMD EPYC).", "r²SCAN single points of the perfect crystal, in the DFT code (14 atoms): 125 s on 8 vCPUs (Intel Xeon).", "r²SCAN relaxations and single points along a slip, in the DFT code, 3 runs (14 atoms): 53 to 716 s each on 16 vCPUs (AMD EPYC 9755, Intel Xeon, Intel Xeon 6975P-C).", "HSE06 single points on r²SCAN's structures, in the DFT code (14 atoms): 187 s on 16 vCPUs (Intel Xeon Platinum 8488C).", "PBEsol search for the perfect crystal's volume, in the DFT code (2 atoms): 4 s on 8 vCPUs (AMD EPYC).", "PBEsol single points on r²SCAN's structures, in the DFT code (14 atoms): 41 s on 16 vCPUs (AMD EPYC 9755).", "LDA search for the perfect crystal's volume, in the DFT code (2 atoms): 10 s on 8 vCPUs (Intel Xeon).", "LDA single points on r²SCAN's structures, in the DFT code (14 atoms): 30 s on 16 vCPUs (Intel Xeon)."]}